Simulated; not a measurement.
{"formula": "Ba7Ga(BO3)6", "space_group": "R-3", "property": "magnetic ground state among collinear orders", "method": {"name": "r²SCAN", "program": "dft", "known_error": "On oxides and halides that come out as metals without a U in our tests, it told rightly whether a magnet has a net moment or is an antiferromagnet in 25 of 44, and gave moments to 32 of 38 that have no magnetic order. Its competing phases and elements may have used one too. Put on one zero, their energies agreed within 0.13 meV per atom in nine of ten, but about one magnetic run in fifty ended in another state."}, "notes": ["The moments are spins alone, and a site's is that within a sphere whose radius is about 0.4 of its atom's shortest bond.", "A label such as O1 counts that element's sites, in the structure's order.", "Without a U, r²SCAN can turn an insulating oxide or halide with moments into a metal.", "r²SCAN can give a metal moments that are too large, or that the real one lacks, and can choose the wrong order."], "caution": "Some of these results are doubtful; see the notes after them.", "values": {"magnetic_order": "ferromagnetic", "kind_of_order_is_decided_in_this_method": false, "net_moment_μB_per_formula_unit": 1.0, "magnetisation_T": 0.025, "site_moments_μB": {"O1": 0.04, "O3": 0.05}, "spin_polarisation_at_fermi_level_percent": -99, "whole_band_gap_of_the_insulating_spin_eV": 5.09, "list_of_orders": [{"order": "parallel spins", "energy_meV_per_magnetic_atom": 0}, {"order": "no moments", "energy_meV_per_magnetic_atom": 3.7}]}, "structure": {"cell": {"a": 13.039, "c": 9.58}, "sites": [["Ba", "3a", 0, 0, 0], ["Ba", "18f", 0.042, 0.4711, 0.2999], ["Ga", "3b", 0, 0, 0.5], ["B", "18f", 0.0582, 0.19, 0.2551], ["O", "18f", 0.0069, 0.2529, 0.2062], ["O", "18f", 0.0359, 0.1463, 0.3913], ["O", "18f", 0.0388, 0.8647, 0.1728]], "relaxed_in": "r²SCAN", "starting_structure": "a guess, made by putting other elements into another crystal's structure, and relaxing or resizing it with learned potentials"}, "ground_state": {"method": "r²SCAN", "program": "dft", "energy_above_hull_meV_per_atom": 10}, "notes_on_the_results": {"notes": ["By their coarse meshes of k-points, the list's energies can be several meV off.", "The polarisation is averaged over about 0.1 eV, and is negative since it favours the minority spin.", "The magnetic order is undecided, since no order with opposed spins was tried. The values are for parallel spins.", "This is the lowest state found from two collinear starts. The list's distances and energies, per magnetic atom, are from rougher runs with fewer k-points, on the structure relaxed from parallel spins. With the two compared states relaxed and with the full k-points, the best other state lies 3.8 meV per magnetic atom higher. The atoms that count as magnetic here are 2/3 of the O.", "The ground state's Fermi level lies less than 0.1 eV below a gap of about 4.8 eV, with 1 hole between them for every 32 atoms. A functional without exact exchange, or a high symmetry, can spread out a carrier that the real crystal traps. It is a half-metal, with its gap in the majority spin."]}}